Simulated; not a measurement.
{"material": "F-43m InP(110) on Amm2 BaTiO₃(010)", "family": "junctions of semiconductors and insulators", "design": {"substrate": "BaTiO3 Amm2", "film": "InP", "fit": 1}, "method": "One abrupt interface between two stoichiometric slabs in vacuum, at 0 K, with the film strained to the substrate. Indices are on the axes of each space group's standard setting. Each crystal was relaxed beforehand in r²SCAN+rVV10 in VASP. The learned potential PET-MAD ranked its faces and endings, and with D3 chose the arrangement, and but for magnetic metals and some other magnets set the film's thinning and inner displacements and each slab's far face, which DFT holds as they are. r²SCAN+rVV10 in our DFT code (PAW, 480 eV, dipole correction) relaxed up to 6 Å on each side of the interface, and the same atoms of each slab alone, for up to three pairs of endings. The values are those of the pair with the highest work of separation less the cost of its two cuts, which is the potential's less what the bare slabs gain in DFT. Band edges are those of the unstrained bulk crystals in HSE06, plus any spin–orbit shift from r²SCAN in VASP, lined up by the atoms' potentials in each slab's middle, and followed to the interface along any field there.", "check_against_measurements": {"summary": "The valence offsets were compared with published measurements on 103 pairs, whatever face was measured, and the conduction offsets on 40, many of them derived from measured gaps. They were 0.91 and 0.93 eV off (root mean square). Half of the valence offsets were within 0.38 eV, but 19 missed by over 1 eV, and the worst by 3.9 eV. Sorted afterwards, those with a face that is said to be made neutral by a partly filled plane, or with a warning of a field, did no better than predicting no change, and those with a gap of over 6 eV were about 1.2 eV off. The work and the dipole are unchecked. About a fifth of the library was added after this comparison: most of its magnets, ordered alloys and semimetals, every crystal of over 24 atoms, and those with Pr, Nd or a noble gas.", "properties": {"valence offset": {"bar": "missed, with a mean error in a change of 0.92 eV, against a bar of 0.35 and 1.76 for predicting no change", "least_change_taken_as_resolved": "0.95 eV"}, "conduction offset": {"bar": "missed, with a mean error in a change of 0.70 eV, against a bar of 0.35 and 1.42 for predicting no change", "least_change_taken_as_resolved": "0.95 eV"}}}, "known_limit": "Our DFT code often warns that a k-mesh, which is shifted off Γ, lacks the crystal's symmetry. For 107 bulk crystals with that warning, the HSE06 gaps were within 0.1 eV of VASP's. Its effect on the slabs is untested.", "warnings": ["Nothing tests how far the two crystals would react in time, or whether this interface could be grown. Other faces, endings or oxygen contents can give very different values."], "caution": "Some of these results are doubtful; see the notes after them.", "substrate": {"formula": "BaTiO3", "space_group": "Amm2", "lattice_lengths_A": [3.972, 5.668, 5.683], "face": "(010)", "cells_in_the_ending": 1, "outer_planes_before_relaxing": "O, BaTiO at 1.4 Å, O₂ at 2.8 Å (the cut goes through a plane of O₂, and leaves it partly filled, with O)", "on_the_relaxed_bare_face": "each element's outermost atom lies at a depth of 0.0 Å for O, 1.1 Å for Ba and 1.2 Å for Ti", "hse06_gap_eV": 3.52, "r2scan_rvv10_gap_without_spin_orbit_coupling_eV": 2.44, "spin_orbit_coupling_included": true, "bare_ionisation_energy_eV": 6.99, "bare_electron_affinity_eV": 3.48}, "film": {"formula": "InP", "space_group": "F-43m", "lattice_lengths_A": [5.886, 5.886, 5.886], "face": "(110)", "cells_in_the_ending": 1, "outer_planes_before_relaxing": "InP, InP at 2.1 Å", "on_the_relaxed_bare_face": "each element's outermost atom lies at a depth of 0.0 Å for P and 0.7 Å for In", "note": "The lattice lengths are the unstrained crystal's, and the bare levels the strained film's.", "hse06_gap_eV": 1.38, "r2scan_rvv10_gap_without_spin_orbit_coupling_eV": 1.06, "spin_orbit_coupling_included": true, "bare_ionisation_energy_eV": 5.5, "bare_electron_affinity_eV": 4.12}, "fit": "1 cell of InP(110) on 1 of BaTiO₃(010), with [1-10] along [100], in 22.6 Å² and 57 atoms; the film is strained by −3.4% and −4.6% in the plane and +3.2% along its normal", "values": {"valence_offset_eV": 3.05, "conduction_offset_eV": 0.92, "work_of_separation_J_per_m2": 1.12, "shortest_distance_across_A": 2.22, "interface_dipole_eV": 1.56, "alignment": "staggered (type II), with the lower conduction edge in BaTiO₃ and the higher valence edge in InP"}, "standard_errors": {"valence_offset_eV": 0.2, "conduction_offset_eV": 0.2, "interface_dipole_eV": 0.2}, "definitions": {"valence_offset_eV": "The film's valence edge less the substrate's.", "conduction_offset_eV": "The film's conduction edge less the substrate's.", "work_of_separation_J_per_m2": "The energy to part the interface into two relaxed slabs, with the film still strained.", "shortest_distance_across_A": "The shortest distance between an atom of the substrate and one of the film.", "interface_dipole_eV": "How far joining raises the film's levels against the substrate's, from where a common vacuum level puts them.", "standard_errors": "Rough allowances for tied endings, a field in a slab, charge in r²SCAN's bands or a semimetal's gap on the k-mesh. They aren't statistical, and leave out the method's own error."}, "search": ["the learned potential PET-MAD, with D3's dispersion, relaxed 32 placings, and has a work of separation of 1.22 J/m² for this one", "BaTiO₃ ends, before relaxing and in one cell of its face, in O, BaTiO at 1.4 Å, O₂ at 2.8 Å (the cut goes through a plane of O₂, and leaves it partly filled, with O)", "InP ends, before relaxing and in one cell of its face, in InP, InP at 2.1 Å"], "other_endings": [], "bonding": "shortest distance across 2.22 Å (In–O, the film's atom first); contacts within 1.17 times their covalent radii and 0.7 Å of both atoms' shortest: In–O 4.4 per nm² at 2.22 Å, P–Ba 4.4 per nm² at 3.19 Å", "structure": {"cell_A": [[3.972, 0.0, 0.0], [0.0, 5.683, 0.0], [0.0, 0.0, 56.0]], "symbols": "O Ba Ti O O O Ba Ti O O O Ba Ti O O O Ba Ti O O O Ba Ti O O O Ba Ti O O O Ba Ti O O In P In P In P In P In P In P In P In P In P In P In P", "substrate_atoms": 35, "positions_from_the_learned_potential_A": [[1.98, 1.42, 6.5], [0.0, 0.01, 7.56], [2.0, 2.63, 7.75], [3.97, 3.01, 7.66], [1.99, 1.51, 9.17], [1.98, 4.43, 9.05], [0.0, 2.85, 10.55], [1.99, 5.6, 10.49], [3.97, 0.06, 10.5], [1.99, 4.35, 11.91], [1.99, 1.51, 11.96], [0.0, 0.01, 13.35], [1.99, 2.78, 13.35], [0.0, 2.92, 13.35], [1.99, 1.51, 14.74], [1.99, 4.35, 14.79], [0.0, 2.85, 16.18], [1.99, 5.62, 16.18], [0.0, 0.08, 16.18], [1.99, 4.35, 17.58], [1.99, 1.51, 17.62], [0.0, 0.01, 19.02], [1.99, 2.78, 19.02], [0.0, 2.92, 19.02], [1.99, 1.52, 20.42], [1.99, 4.36, 20.53], [3.95, 2.88, 21.8], [1.92, 5.64, 21.89], [0.05, 0.1, 21.89], [2.02, 4.48, 23.38], [2.0, 1.55, 23.25], [3.96, 0.14, 24.91], [1.92, 2.8, 24.53], [0.05, 3.04, 24.57], [2.03, 1.71, 26.0], [2.07, 2.96, 48.81], [0.09, 4.26, 49.5], [0.09, 5.39, 47.18], [2.08, 1.21, 47.05], [2.07, 2.57, 44.91], [0.09, 4.08, 44.97], [0.09, 5.38, 42.8], [2.07, 1.21, 42.8], [2.07, 2.54, 40.65], [0.09, 4.05, 40.65], [0.09, 5.38, 38.51], [2.07, 1.21, 38.51], [2.07, 2.54, 36.36], [0.09, 4.05, 36.36], [0.09, 5.38, 34.21], [2.07, 1.21, 34.21], [2.07, 2.55, 32.06], [0.09, 4.06, 32.08], [0.09, 5.36, 29.9], [2.08, 1.19, 29.94], [2.08, 2.7, 27.93], [0.1, 4.19, 27.7]], "relaxed_positions_A": [[1.98, 1.42, 6.5], [0.0, 0.01, 7.56], [2.0, 2.63, 7.75], [3.97, 3.01, 7.66], [1.99, 1.51, 9.17], [1.98, 4.43, 9.05], [0.0, 2.85, 10.55], [1.99, 5.6, 10.49], [3.97, 0.06, 10.5], [1.99, 4.35, 11.91], [1.99, 1.51, 11.96], [0.0, 0.01, 13.35], [1.99, 2.78, 13.35], [0.0, 2.92, 13.35], [1.99, 1.51, 14.74], [1.99, 4.35, 14.79], [0.0, 2.85, 16.18], [1.99, 5.62, 16.18], [0.0, 0.08, 16.18], [1.99, 4.35, 17.58], [1.99, 1.51, 17.62], [0.0, 0.01, 19.02], [1.99, 2.78, 19.02], [0.0, 2.92, 19.02], [1.99, 1.53, 20.4], [1.99, 4.36, 20.5], [3.95, 2.88, 21.81], [1.92, 5.64, 21.89], [0.04, 0.09, 21.86], [2.01, 4.48, 23.37], [2.0, 1.54, 23.22], [3.96, 0.13, 24.91], [1.93, 2.78, 24.54], [0.04, 3.02, 24.54], [2.02, 1.67, 25.97], [2.08, 2.95, 48.81], [0.1, 4.25, 49.5], [0.1, 5.37, 47.18], [2.09, 1.2, 47.05], [2.08, 2.56, 44.91], [0.1, 4.07, 44.97], [0.1, 5.37, 42.8], [2.08, 1.2, 42.8], [2.08, 2.53, 40.66], [0.1, 4.04, 40.66], [0.1, 5.37, 38.51], [2.08, 1.2, 38.51], [2.08, 2.53, 36.36], [0.1, 4.04, 36.36], [0.1, 5.37, 34.21], [2.08, 1.2, 34.21], [2.09, 2.53, 32.07], [0.1, 4.05, 32.06], [0.1, 5.33, 29.87], [2.09, 1.17, 29.94], [2.09, 2.69, 27.94], [0.11, 4.18, 27.64]], "largest_force_eV_per_A": 0.011}, "notes_on_the_results": {"warnings": ["BaTiO₃'s bare levels, and so the dipole, are those of its partly filled plane, and may be far from a real surface's. So may the line-up, where the crystals hardly bond.", "In r²SCAN's narrower gaps the two crystals' bands overlap, so charge that passes between them may make the offsets too small."]}, "run_times": ["structure search with the learned potential PET-MAD and D3 (57 atoms): 153 s on 16 vCPUs (Intel Xeon).", "r²SCAN+rVV10 potentials and edges of a bulk crystal in our DFT code, 2 runs (2 to 5 atoms): 13 to 17 s each on 16 vCPUs (Intel Xeon).", "HSE06 band edges of a bulk crystal in our DFT code, 2 runs (2 to 5 atoms): 19 s each on 16 vCPUs (Intel Xeon).", "r²SCAN+rVV10 relaxation of a slab in our DFT code, 3 runs (22 to 57 atoms): 37 to 147 s each on 16 vCPUs (AMD EPYC, Intel Xeon).", "r²SCAN+rVV10 single point of a slab in our DFT code, 3 runs (22 to 57 atoms): 14 to 54 s each on 16 vCPUs (AMD EPYC)."]}